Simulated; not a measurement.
{"material": "I4/mcm Co₂B(101) on P6₃mc AlN(10-10)", "family": "metals on semiconductors and insulators", "design": {"substrate": "AlN", "film": "Co2B", "fit": 1}, "method": "One abrupt interface between two stoichiometric slabs in vacuum, at 0 K, with the film strained to the substrate. Each crystal was relaxed beforehand in r²SCAN+rVV10 in VASP. The learned potential PET-MAD ranked its faces and endings, and with D3 chose the arrangement, and but for a ferromagnet set the film's thinning and inner displacements and each slab's far face, which DFT holds as they are. r²SCAN+rVV10 in our DFT code (PAW, 480 eV, dipole correction) relaxed up to 6 Å on each side of the interface, and the same atoms of each slab alone, for up to three pairs of endings. The values are those of the pair with the highest work of separation less what its two cuts cost in the potential. Band edges are those of the unstrained bulk crystals in HSE06, plus any spin–orbit shift from r²SCAN in VASP, lined up by the atoms' potentials in each slab's middle, and followed to the interface along any field there.", "check_against_measurements": {"summary": "The barriers were compared with published measurements on 249 pairs, whatever face was measured and with a pair's two barriers related by its measured gap, and were 0.45 eV off for electrons and 0.53 for holes (root mean square), with the largest misses on wide gaps. Their differences between two substrates under one metal beat predicting none, though for electrons only narrowly without the gaps of over 5 eV, but those between two metals on one substrate didn't: they were 0.44 eV off against 0.38, though 70% of those measured at 0.2 eV or more had the right sign. The works were compared with those of 62 pairs, mostly from liquid drops on ceramics or glass and then raised by 28% (the median by which the solid metals' calculated surface energies exceed their liquids' measured surface tensions), and were 0.76 J/m² too high on average, most of all on nitrides, SiC and diamond, and their differences were worse than predicting none (1.04 against 0.54 J/m²). The dipole is unchecked. Where two metals' barriers were calculated to differ by 0.65 eV or more, the measured difference was typically a third of that, so a ranking of metals is the calculation's, and may not hold in real contacts. The 25 electron barriers that were calculated at 0.6 eV or less, with 1.5 eV or more for holes, were 0.5 eV too low on average. About a fifth of the library was added after this comparison: most of its magnets, ordered alloys and semimetals, every crystal of over 24 atoms, and those with Pr, Nd or a noble gas. Eleven electron barriers with those metals, seven of them Cr's, were then 0.77 eV off, or 0.43 without Cr on BN, which was 2.2 eV too low. Three more were stopped unfinished.", "properties": {"electron barrier": {"bar": "missed, with an error in a change of substrate of 0.63 eV, against a bar of 0.40 and 1.31 for predicting no change", "least_change_taken_as_resolved": "0.65 eV"}, "hole barrier": {"bar": "missed, with an error in a change of substrate of 0.80 eV, against a bar of 0.40 and 1.71 for predicting no change", "least_change_taken_as_resolved": "0.8 eV"}}, "failed": {"a barrier's change between two metals on one substrate": "an error of 0.44 eV, against a bar of 0.40 and 0.38 for predicting no change", "work of separation": "an error in a change of 1.04 J/m², against a bar of 0.45 and 0.54 for predicting no change"}}, "known_limit": "Against measurements of liquid metals on crystals with a gap, this method's works of separation did worse than predicting no change. They are those of ideal, clean faces, and can be many times the measured ones, above all on diamond, SiC and nitrides.", "warnings": ["Nothing tests whether the two crystals would react, or whether this interface could be grown. Other faces, endings or oxygen contents can give very different values."], "substrate": {"formula": "AlN", "space_group": "P6_3mc", "lattice_lengths_A": [3.102, 3.102, 4.972], "face": "(10-10)", "cells_in_the_ending": 1, "outer_planes_before_relaxing": "AlN, AlN at 0.9 Å, AlN at 2.7 Å", "hse06_gap_eV": 5.64, "spin_orbit_coupling_included": false, "bare_ionisation_energy_eV": 6.85, "bare_electron_affinity_eV": 1.21}, "film": {"formula": "Co2B", "space_group": "I4/mcm", "lattice_lengths_A": [4.914, 4.914, 4.244], "face": "(101)", "cells_in_the_ending": 1, "outer_planes_before_relaxing": "CoB, Co at 0.5 Å, CoB at 1.7 Å, Co at 2.1 Å", "bare_work_function_eV": 4.54}, "fit": "2 cells of Co₂B(101) on 2 of AlN(10-10), with [010] along [0001], in 30.8 Å² and 98 atoms; the film is strained by +1.2% and −4.5% in the plane and +1.8% along its normal", "values": {"electron_barrier_eV": 2.96, "hole_barrier_eV": 2.69, "work_of_separation_J_per_m2": 2.5, "shortest_distance_across_A": 2.11, "interface_dipole_eV": 0.37}, "standard_errors": {}, "definitions": {"electron_barrier_eV": "The substrate's conduction edge less the Fermi level.", "hole_barrier_eV": "The Fermi level less the substrate's valence edge.", "work_of_separation_J_per_m2": "The energy to part the interface into two relaxed slabs, with the film still strained.", "shortest_distance_across_A": "The shortest distance between an atom of the substrate and one of the film.", "interface_dipole_eV": "How far joining raises the film's levels against the substrate's, from where a common vacuum level puts them."}, "search": ["the learned potential PET-MAD, with D3's dispersion, relaxed 32 placings, and has a work of separation of 2.47 J/m² for this one", "AlN ends, before relaxing and in one cell of its face, in AlN, AlN at 0.9 Å, AlN at 2.7 Å", "Co₂B ends, before relaxing and in one cell of its face, in CoB, Co at 0.5 Å, CoB at 1.7 Å, Co at 2.1 Å", "the potential has no spin, and was given Ni in place of Co", "in the search, ferromagnetic Co₂B kept its bulk's structure throughout"], "other_endings": [], "bonding": "shortest distance across 2.11 Å (Co–N, the film's atom first); contacts within 1.17 times their covalent radii and 0.7 Å of both atoms' shortest: Co–N 9.7 per nm² at 2.11–2.28 Å, B–Al 6.5 per nm² at 2.36–2.39 Å, Co–Al 13.0 per nm² at 2.37–2.57 Å", "structure": {"cell_A": [[0.0, 4.972, 0.0], [-6.203, 0.0, 0.0], [0.0, 0.0, 43.2]], "symbols": "Al N Al N Al N Al N Al N Al N Al N Al N Al N Al N Al N Al N Al N Al N Al N Al N Al N Al N Al N Al N Al N Al N Al N Al N Al N Al N Al N Al N Co B Co Co B Co Co B Co Co B Co Co B Co Co B Co Co B Co Co B Co Co B Co Co B Co Co B Co Co B Co Co B Co Co B Co", "substrate_atoms": 56, "positions_from_the_learned_potential_A": [[-0.0, 4.84, 7.37], [-0.0, 3.09, 7.18], [-1.55, 2.5, 7.94], [-1.55, 0.6, 8.01], [-1.55, 4.95, 9.85], [-1.55, 3.06, 9.82], [-3.1, 2.49, 10.7], [-3.1, 0.59, 10.7], [-0.0, 4.96, 12.5], [-0.0, 3.07, 12.5], [-1.55, 2.48, 13.39], [-1.55, 0.58, 13.39], [-1.55, 4.96, 15.18], [-1.55, 3.07, 15.18], [-3.1, 2.48, 16.08], [-3.1, 0.58, 16.08], [-0.0, 4.96, 17.87], [-0.0, 3.07, 17.87], [-1.55, 2.48, 18.76], [-1.55, 0.58, 18.76], [-1.57, 4.97, 20.55], [-1.57, 3.07, 20.55], [-3.09, 2.47, 21.47], [-3.1, 0.58, 21.52], [-0.02, 4.96, 23.17], [-6.2, 3.1, 23.11], [-1.42, 2.46, 24.1], [-1.5, 0.62, 24.14], [-3.1, 4.84, 7.37], [-3.1, 3.09, 7.18], [-4.65, 2.5, 7.94], [-4.65, 0.6, 8.01], [-4.65, 4.95, 9.85], [-4.65, 3.06, 9.82], [-0.0, 2.49, 10.7], [-0.0, 0.59, 10.7], [-3.1, 4.96, 12.5], [-3.1, 3.07, 12.5], [-4.65, 2.48, 13.39], [-4.65, 0.58, 13.39], [-4.65, 4.96, 15.18], [-4.65, 3.07, 15.18], [-6.2, 2.48, 16.08], [-6.2, 0.58, 16.08], [-3.1, 4.96, 17.87], [-3.1, 3.07, 17.87], [-4.65, 2.48, 18.76], [-4.65, 0.58, 18.76], [-4.64, 4.97, 20.55], [-4.62, 3.07, 20.56], [-6.2, 2.47, 21.36], [-0.0, 0.59, 21.41], [-3.1, 0.01, 23.35], [-3.07, 3.09, 23.33], [-4.72, 2.49, 24.0], [-4.72, 0.63, 24.11], [-1.09, 2.97, 36.02], [-6.03, 1.32, 35.76], [-1.67, 0.48, 35.49], [-5.97, 4.65, 34.39], [-4.71, 1.32, 34.12], [-0.34, 2.16, 33.86], [-1.54, 0.48, 32.75], [-3.38, 1.32, 32.49], [-5.22, 0.48, 32.22], [-0.22, 2.16, 31.12], [-2.06, 1.32, 30.85], [-0.8, 4.65, 30.59], [-5.09, 0.48, 29.48], [-0.73, 1.32, 29.22], [-2.57, 0.48, 28.95], [-0.67, 4.65, 27.85], [-5.61, 1.32, 27.58], [-1.25, 2.16, 27.32], [-2.44, 0.48, 26.21], [-4.28, 1.32, 25.95], [-6.12, 0.48, 25.68], [-4.19, 0.48, 36.02], [-2.93, 3.81, 35.76], [-4.77, 2.97, 35.49], [-2.87, 2.16, 34.39], [-1.6, 3.81, 34.12], [-3.45, 4.65, 33.86], [-4.64, 2.97, 32.75], [-0.28, 3.81, 32.49], [-2.12, 2.97, 32.22], [-3.32, 4.65, 31.12], [-5.16, 3.81, 30.85], [-3.9, 2.16, 30.59], [-1.99, 2.97, 29.48], [-3.83, 3.81, 29.22], [-5.67, 2.97, 28.95], [-3.77, 2.16, 27.85], [-2.51, 3.81, 27.58], [-4.35, 4.65, 27.32], [-5.55, 2.97, 26.21], [-1.18, 3.81, 25.95], [-3.02, 2.97, 25.68]], "relaxed_positions_A": [[-0.0, 4.84, 7.37], [-0.0, 3.09, 7.18], [-1.55, 2.5, 7.94], [-1.55, 0.6, 8.01], [-1.55, 4.95, 9.85], [-1.55, 3.06, 9.82], [-3.1, 2.49, 10.7], [-3.1, 0.59, 10.7], [0.0, 4.96, 12.5], [0.0, 3.07, 12.5], [-1.55, 2.48, 13.39], [-1.55, 0.58, 13.39], [-1.55, 4.96, 15.18], [-1.55, 3.07, 15.18], [-3.1, 2.48, 16.08], [-3.1, 0.58, 16.08], [0.0, 4.96, 17.87], [0.0, 3.07, 17.87], [-1.55, 2.48, 18.76], [-1.55, 0.58, 18.76], [-1.59, 4.96, 20.54], [-1.59, 3.07, 20.55], [-3.11, 2.47, 21.49], [-3.12, 0.58, 21.5], [-0.08, 4.94, 23.13], [-6.26, 3.08, 23.12], [-1.47, 2.48, 24.16], [-1.54, 0.63, 24.14], [-3.1, 4.84, 7.37], [-3.1, 3.09, 7.18], [-4.65, 2.5, 7.94], [-4.65, 0.6, 8.01], [-4.65, 4.95, 9.85], [-4.65, 3.06, 9.82], [-0.0, 2.49, 10.7], [-0.0, 0.59, 10.7], [-3.1, 4.96, 12.5], [-3.1, 3.07, 12.5], [-4.65, 2.48, 13.39], [-4.65, 0.58, 13.39], [-4.65, 4.96, 15.18], [-4.65, 3.07, 15.18], [-6.2, 2.48, 16.08], [-6.2, 0.58, 16.08], [-3.1, 4.96, 17.87], [-3.1, 3.07, 17.87], [-4.65, 2.48, 18.76], [-4.65, 0.58, 18.76], [-4.66, 4.96, 20.56], [-4.65, 3.06, 20.56], [-6.23, 2.46, 21.38], [-0.04, 0.58, 21.37], [-3.15, 0.02, 23.34], [-3.12, 3.09, 23.35], [-4.77, 2.47, 24.06], [-4.78, 0.62, 23.98], [-1.02, 2.97, 36.06], [-5.96, 1.33, 35.79], [-1.6, 0.49, 35.53], [-5.9, 4.65, 34.43], [-4.64, 1.33, 34.16], [-0.27, 2.16, 33.89], [-1.47, 0.49, 32.79], [-3.31, 1.33, 32.52], [-5.15, 0.49, 32.26], [-0.15, 2.16, 31.16], [-1.99, 1.33, 30.89], [-0.73, 4.65, 30.62], [-5.01, 0.5, 29.51], [-0.68, 1.32, 29.28], [-2.52, 0.48, 28.99], [-0.57, 4.66, 27.86], [-5.55, 1.34, 27.55], [-1.23, 2.12, 27.39], [-2.32, 0.52, 26.12], [-4.26, 1.36, 26.11], [-6.05, 0.44, 25.65], [-4.12, 0.49, 36.06], [-2.86, 3.81, 35.79], [-4.7, 2.97, 35.53], [-2.8, 2.16, 34.43], [-1.54, 3.81, 34.16], [-3.38, 4.65, 33.89], [-4.57, 2.97, 32.79], [-0.21, 3.81, 32.52], [-2.05, 2.97, 32.26], [-3.25, 4.65, 31.16], [-5.09, 3.81, 30.89], [-3.83, 2.16, 30.62], [-1.91, 2.99, 29.52], [-3.78, 3.81, 29.26], [-5.64, 2.98, 29.01], [-3.69, 2.18, 27.95], [-2.44, 3.85, 27.57], [-4.29, 4.69, 27.34], [-5.5, 2.99, 26.35], [-1.16, 3.72, 26.13], [-3.06, 3.01, 25.84]], "largest_force_eV_per_A": 0.062}, "run_times": ["structure search with the learned potential PET-MAD and D3 (98 atoms): 206 s on 16 vCPUs (AMD EPYC).", "r²SCAN+rVV10 potentials and edges of a bulk crystal in our DFT code (4 atoms): 4 s on 16 vCPUs (AMD EPYC).", "HSE06 band edges of a bulk crystal in our DFT code (4 atoms): 8 s on 16 vCPUs (Intel Xeon).", "r²SCAN+rVV10 relaxation of a slab in our DFT code, 3 runs (42 to 98 atoms): 31 to 860 s each on 16 vCPUs (AMD EPYC, Intel Xeon).", "r²SCAN+rVV10 single point of a slab in our DFT code, 3 runs (42 to 98 atoms): 31 to 520 s each on 16 vCPUs (AMD EPYC)."]}